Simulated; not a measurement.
{"series": "Adsorption of the compounds SiX4 on fluorinated β-Ga₂O₃(010), with 2.9 terminal F and 8.7 bridging F per nm²", "what_changes": "the ligands", "about": "These values are gathered from the members' own records, and the series may have further members that aren't given here. A pair of members is compared in the methods that have both. The methods disagree on it if two put it in opposite orders, each by more than any stated margin, and it's otherwise too close to tell if one is within that margin. Signs are counted likewise. A percentage is null where the mean size is within the margin. Agreement between methods doesn't show that they're right.", "quantities": [{"quantity": "adsorption energy, in eV", "methods_and_checks": ["Plane-wave PAW DFT, with one adsorbate in a periodic slab's cell. A learned potential proposed the poses, r²SCAN+rVV10 relaxed the best, and the other functionals took its lowest structure, which they relaxed again on metals and left as it was elsewhere, so another form may be lower in them. Each value is for the lowest structure found in which the adsorbate stays whole, counted from the clean slab and the free adsorbate, and is negative for binding. A member that reacted in every start, or in effect in its lowest structure, is missing. Reactions weren't searched for and no barrier was calculated, so a member with no remark on a lower product may be only metastable too. Members can also differ in their cell, as each one's coverage shows, and unlike surfaces in their slab's thickness and in how fully they're ended."], "members": [{"member": "SiH4", "note": "0.7 per nm²; H bonded to the surface's Ga at 1.82 Å; counted from a metastable form of the clean slab; its class is unchecked against measurements", "r²SCAN+rVV10": -0.64, "rev-vdW-DF2": -0.53, "RPBE-D3": -0.43, "HSE06-D3": -0.62, "ωB97M-V": -0.59}, {"member": "SiF4", "note": "0.7 per nm²; F bonded to the surface's Ga at 2.15 Å; counted from a metastable form of the clean slab; its class is unchecked against measurements", "r²SCAN+rVV10": -0.8, "rev-vdW-DF2": -0.47, "RPBE-D3": -0.26, "HSE06-D3": -0.61, "ωB97M-V": -0.74}, {"member": "SiCl4", "note": "0.7 per nm²; Si bonded to the surface's F at 1.81 Å; counted from a metastable form of the clean slab; the search also met a lower product of a reaction, at -1.71 eV in r²SCAN+rVV10; its class is unchecked against measurements", "r²SCAN+rVV10": -0.78, "rev-vdW-DF2": -0.53, "RPBE-D3": -0.16, "HSE06-D3": -0.72, "ωB97M-V": -0.73}, {"member": "SiMe4", "note": "0.7 per nm²; C bonded to the surface's Ga at 2.14 Å, with 1 Ga–F bond of the slab opened; counted from a metastable form of the clean slab; its class is unchecked against measurements", "r²SCAN+rVV10": -0.84, "rev-vdW-DF2": -0.6, "RPBE-D3": -0.48, "HSE06-D3": -0.85, "ωB97M-V": -0.71}, {"member": "Si(OEt)4", "note": "0.7 per nm²; O bonded to the surface's Ga at 1.96 Å; counted from a metastable form of the clean slab; its class is unchecked against measurements", "r²SCAN+rVV10": -2.48, "rev-vdW-DF2": -1.91, "RPBE-D3": -1.47, "HSE06-D3": -2.2, "ωB97M-V": -2.48}], "agreement": {"margin": 0.05, "all methods": {"on_each_member's_sign": {"agree": 5, "disagree": 0}, "on_each_pair's_order": {"agree": 4, "disagree": 3, "too_close_to_tell": 3}}, "rev-vdW-DF2 against r²SCAN+rVV10": {"on_each_member's_sign": {"agree": 5, "disagree": 0}, "on_each_pair's_order": {"agree": 6, "disagree": 1, "too_close_to_tell": 3}, "mean_difference": 0.3, "mean_absolute_difference_as_percent_of_the_mean_size": 27.1, "mean_absolute_difference_in_changes_between_members_as_percent_of_their_mean_size": 27.0}, "RPBE-D3 against r²SCAN+rVV10": {"on_each_member's_sign": {"agree": 5, "disagree": 0}, "on_each_pair's_order": {"agree": 5, "disagree": 2, "too_close_to_tell": 3}, "mean_difference": 0.548, "mean_absolute_difference_as_percent_of_the_mean_size": 49.5, "mean_absolute_difference_in_changes_between_members_as_percent_of_their_mean_size": 49.7}, "HSE06-D3 against r²SCAN+rVV10": {"on_each_member's_sign": {"agree": 5, "disagree": 0}, "on_each_pair's_order": {"agree": 7, "disagree": 0, "too_close_to_tell": 3}, "mean_difference": 0.108, "mean_absolute_difference_as_percent_of_the_mean_size": 10.1, "mean_absolute_difference_in_changes_between_members_as_percent_of_their_mean_size": 20.1}, "ωB97M-V against r²SCAN+rVV10": {"on_each_member's_sign": {"agree": 5, "disagree": 0}, "on_each_pair's_order": {"agree": 7, "disagree": 0, "too_close_to_tell": 3}, "mean_difference": 0.058, "mean_absolute_difference_as_percent_of_the_mean_size": 5.2, "mean_absolute_difference_in_changes_between_members_as_percent_of_their_mean_size": 7.2}}}]}